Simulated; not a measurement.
{"series": "Domain walls in ZnO, on its own relaxed lattice", "what_changes": "the wall", "about": "These values are gathered from the members' own records, and the series may have further members that aren't given here. A pair of members is compared in the methods that have both. The methods disagree on it if two put it in opposite orders, each by more than any stated margin, and it's otherwise too close to tell if one is within that margin. Signs are counted likewise. A percentage is null where the mean size is within the margin. Agreement between methods doesn't show that they're right.", "quantities": [{"quantity": "the wall's energy, in mJ/m²", "methods_and_checks": ["Plane-wave PAW DFT at 0 K in the DFT code. r²SCAN+rVV10, r²SCAN and PBEsol each have their own structures, and the LDA and HSE06 are single points on the first's, scaled to their own lattices. No directly measured wall energy was found to check these against."], "members": [{"member": "180° wall on (10-10), the zigzag inversion boundary IDB*", "r²SCAN+rVV10": 184.8, "r²SCAN": 167.3, "PBEsol": 161.4, "LDA": 187.8, "HSE06": 145.2}, {"member": "180° wall on (11-20), the armchair inversion boundary", "r²SCAN+rVV10": 212.7, "r²SCAN": 192.5, "PBEsol": 185.8, "LDA": 215.7, "HSE06": 167.9}, {"member": "180° wall on (21-30), an IDB* with a kink every 2½ cells, whose step moves those kinks", "r²SCAN+rVV10": 208.9, "r²SCAN": 189.0, "PBEsol": 182.4, "LDA": 211.9, "HSE06": 164.6}, {"member": "180° wall on (31-40), an IDB* with a kink every 3½ cells, whose step moves those kinks", "r²SCAN+rVV10": 204.5, "r²SCAN": 185.1, "PBEsol": 178.6, "LDA": 207.5, "HSE06": 161.0}], "agreement": {"margin": 2.0, "all methods": {"on_each_member's_sign": {"agree": 4, "disagree": 0}, "on_each_pair's_order": {"agree": 6, "disagree": 0}}, "r²SCAN against r²SCAN+rVV10": {"on_each_member's_sign": {"agree": 4, "disagree": 0}, "on_each_pair's_order": {"agree": 6, "disagree": 0}, "mean_difference": -19.2, "mean_absolute_difference_as_percent_of_the_mean_size": 9.5, "mean_absolute_difference_in_changes_between_members_as_percent_of_their_mean_size": 9.8}, "PBEsol against r²SCAN+rVV10": {"on_each_member's_sign": {"agree": 4, "disagree": 0}, "on_each_pair's_order": {"agree": 6, "disagree": 0}, "mean_difference": -25.7, "mean_absolute_difference_as_percent_of_the_mean_size": 12.7, "mean_absolute_difference_in_changes_between_members_as_percent_of_their_mean_size": 12.6}, "LDA against r²SCAN+rVV10": {"on_each_member's_sign": {"agree": 4, "disagree": 0}, "on_each_pair's_order": {"agree": 6, "disagree": 0}, "mean_difference": 3.0, "mean_absolute_difference_as_percent_of_the_mean_size": 1.5, "mean_absolute_difference_in_changes_between_members_as_percent_of_their_mean_size": 0.0}, "HSE06 against r²SCAN+rVV10": {"on_each_member's_sign": {"agree": 4, "disagree": 0}, "on_each_pair's_order": {"agree": 6, "disagree": 0}, "mean_difference": -43.1, "mean_absolute_difference_as_percent_of_the_mean_size": 21.2, "mean_absolute_difference_in_changes_between_members_as_percent_of_their_mean_size": 18.6}}}, {"quantity": "the barrier to one step of the whole wall, in mJ/m²", "methods_and_checks": ["Plane-wave PAW DFT at 0 K in the DFT code. r²SCAN+rVV10, r²SCAN and PBEsol each have their own structures, and the LDA and HSE06 are single points on the first's, scaled to their own lattices. These barriers are for a periodic cell, and none has been checked against a measurement. In AlN eight defects' effects on one changed by 100% of their mean size, on average, in a cell of twice the area."], "members": [{"member": "180° wall on (10-10), the zigzag inversion boundary IDB*", "note": "In r²SCAN: The band didn't fully converge, and the largest force at its top is 0.01 eV/Å. In PBEsol: The band didn't fully converge, and the largest force at its top is 0.01 eV/Å. The band may rise 0.02 eV (6% of its height) higher between two of its images.", "r²SCAN+rVV10": 237.4, "r²SCAN": 232.5, "PBEsol": 230.3, "LDA": 256.6, "HSE06": 232.1}, {"member": "180° wall on (11-20), the armchair inversion boundary", "r²SCAN+rVV10": 134.1, "r²SCAN": 132.5, "PBEsol": 131.2, "LDA": 145.8, "HSE06": 131.8}, {"member": "180° wall on (21-30), an IDB* with a kink every 2½ cells, whose step moves those kinks", "r²SCAN+rVV10": 88.7, "r²SCAN": 87.4, "PBEsol": 86.8, "LDA": 96.3, "HSE06": 87.2}, {"member": "180° wall on (31-40), an IDB* with a kink every 3½ cells, whose step moves those kinks", "r²SCAN+rVV10": 65.0, "r²SCAN": 64.1, "PBEsol": 63.6, "LDA": 70.6, "HSE06": 64.2}], "agreement": {"margin": 2.0, "all methods": {"on_each_member's_sign": {"agree": 4, "disagree": 0}, "on_each_pair's_order": {"agree": 6, "disagree": 0}}, "r²SCAN against r²SCAN+rVV10": {"on_each_member's_sign": {"agree": 4, "disagree": 0}, "on_each_pair's_order": {"agree": 6, "disagree": 0}, "mean_difference": -2.18, "mean_absolute_difference_as_percent_of_the_mean_size": 1.7, "mean_absolute_difference_in_changes_between_members_as_percent_of_their_mean_size": 2.2}, "PBEsol against r²SCAN+rVV10": {"on_each_member's_sign": {"agree": 4, "disagree": 0}, "on_each_pair's_order": {"agree": 6, "disagree": 0}, "mean_difference": -3.33, "mean_absolute_difference_as_percent_of_the_mean_size": 2.5, "mean_absolute_difference_in_changes_between_members_as_percent_of_their_mean_size": 3.2}, "LDA against r²SCAN+rVV10": {"on_each_member's_sign": {"agree": 4, "disagree": 0}, "on_each_pair's_order": {"agree": 6, "disagree": 0}, "mean_difference": 11.0, "mean_absolute_difference_as_percent_of_the_mean_size": 8.4, "mean_absolute_difference_in_changes_between_members_as_percent_of_their_mean_size": 8.0}, "HSE06 against r²SCAN+rVV10": {"on_each_member's_sign": {"agree": 4, "disagree": 0}, "on_each_pair's_order": {"agree": 6, "disagree": 0}, "mean_difference": -2.47, "mean_absolute_difference_as_percent_of_the_mean_size": 1.9, "mean_absolute_difference_in_changes_between_members_as_percent_of_their_mean_size": 2.5}}}]}